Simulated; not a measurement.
{"material": "Pm-3m LuMg(100) on C2/m Ca₃V₂O₈(201)", "family": "metals on semiconductors and insulators", "design": {"substrate": "Ca3V2O8", "film": "LuMg", "fit": 1}, "method": "One abrupt interface between two stoichiometric slabs in vacuum, at 0 K, with the film strained to the substrate. Indices are on the axes of each space group's standard setting. Each crystal was relaxed beforehand in r²SCAN+rVV10 in VASP. The learned potential PET-MAD ranked its faces and endings, and with D3 chose the arrangement, and but for magnetic metals and some other magnets set the film's thinning and inner displacements and each slab's far face, which DFT holds as they are. r²SCAN+rVV10 in our DFT code (PAW, 480 eV, dipole correction) relaxed up to 6 Å on each side of the interface, and the same atoms of each slab alone, for up to three pairs of endings. The values are those of the pair with the highest work of separation less the cost of its two cuts, which is the potential's less what the bare slabs gain in DFT. Band edges are those of the unstrained bulk crystals in HSE06, plus any spin–orbit shift from r²SCAN in VASP, lined up by the atoms' potentials in each slab's middle, and followed to the interface along any field there.", "check_against_measurements": {"summary": "The barriers were compared with published measurements on 249 pairs, whatever face was measured and with a pair's two barriers related by its measured gap, and were 0.45 eV off for electrons and 0.53 for holes (root mean square), with the largest misses on wide gaps. Their differences between two substrates under one metal beat predicting none, though for electrons only narrowly without the gaps of over 5 eV, but those between two metals on one substrate didn't: they were 0.44 eV off against 0.38, though 70% of those measured at 0.2 eV or more had the right sign. The works were compared with those of 62 pairs, mostly from liquid drops on ceramics or glass and then raised by 28% (the median by which the solid metals' calculated surface energies exceed their liquids' measured surface tensions), and were 0.76 J/m² too high on average, most of all on nitrides, SiC and diamond, and their differences were worse than predicting none (1.04 against 0.54 J/m²). The dipole is unchecked. Where two metals' barriers were calculated to differ by 0.65 eV or more, the measured difference was typically a third of that, so a ranking of metals is the calculation's, and may not hold in real contacts. The 25 electron barriers that were calculated at 0.6 eV or less, with 1.5 eV or more for holes, were 0.5 eV too low on average. About a fifth of the library was added after this comparison: most of its magnets, ordered alloys and semimetals, every crystal of over 24 atoms, and those with Pr, Nd or a noble gas. Eleven electron barriers with those metals, seven of them Cr's, were then 0.77 eV off, or 0.43 without Cr on BN, which was 2.2 eV too low. Three more were stopped unfinished.", "properties": {"electron barrier": {"bar": "missed, with an error in a change of substrate of 0.63 eV, against a bar of 0.40 and 1.31 for predicting no change", "least_change_taken_as_resolved": "0.65 eV"}, "hole barrier": {"bar": "missed, with an error in a change of substrate of 0.80 eV, against a bar of 0.40 and 1.71 for predicting no change", "least_change_taken_as_resolved": "0.8 eV"}}, "failed": {"a barrier's change between two metals on one substrate": "an error of 0.44 eV, against a bar of 0.40 and 0.38 for predicting no change", "work of separation": "an error in a change of 1.04 J/m², against a bar of 0.45 and 0.54 for predicting no change"}}, "known_limit": "Against measurements of liquid metals on crystals with a gap, this method's works of separation did worse than predicting no change. They are those of ideal, clean faces, and can be many times the measured ones, above all on diamond, SiC and nitrides. Where our DFT code holds a lanthanide's 4f shell in the core, it uses pslibrary's PAW files with an added f projector. That projector was set by agreement with VASP, so a repeat in VASP isn't wholly independent. Our DFT code often warns that a k-mesh, which is shifted off Γ, lacks the crystal's symmetry. For 107 bulk crystals with that warning, the HSE06 gaps were within 0.1 eV of VASP's. Its effect on the slabs is untested.", "warnings": ["The 4f electrons of Lu are held in the core, as for a trivalent atom, by pslibrary's PAW files with an added f projector that was set by agreement with VASP.", "Nothing tests how far the two crystals would react in time, or whether this interface could be grown. Other faces, endings or oxygen contents can give very different values."], "caution": "Some of these results are doubtful; see the notes after them.", "substrate": {"formula": "Ca3V2O8", "space_group": "C2/m", "lattice_lengths_A": [9.512, 5.483, 7.035], "face": "(201)", "cells_in_the_ending": 1, "outer_planes_before_relaxing": "O₃, O at 0.8 Å, Ca₃V₂ at 1.3 Å, O at 1.8 Å", "on_the_relaxed_bare_face": "each element's outermost atom lies at a depth of 0.0 Å for O, 1.2 Å for Ca and 1.2 Å for V", "hse06_gap_eV": 5.0, "r2scan_rvv10_gap_without_spin_orbit_coupling_eV": 3.83, "spin_orbit_coupling_included": false, "bare_ionisation_energy_eV": 7.9, "bare_electron_affinity_eV": 2.9}, "film": {"formula": "LuMg", "space_group": "Pm-3m", "lattice_lengths_A": [3.71, 3.71, 3.71], "face": "(100)", "cells_in_the_ending": 1, "outer_planes_before_relaxing": "Mg, Lu at 1.9 Å", "on_the_relaxed_bare_face": "each element's outermost atom lies at a depth of 0.0 Å for Mg and 2.0 Å for Lu", "note": "The lattice lengths are the unstrained crystal's, and the bare levels the strained film's.", "bare_work_function_eV": 3.57}, "fit": "8 cells of LuMg(100) on 2 of Ca₃V₂O₈(201), with [011] along [010], in 110.7 Å² and 246 atoms; the film is strained by +4.5% and −3.8% in the plane and +0.5% along its normal", "values": {"electron_barrier_eV": 0.58, "hole_barrier_eV": 4.43, "work_of_separation_J_per_m2": 0.93, "shortest_distance_across_A": 2.02, "interface_dipole_eV": 0.09}, "standard_errors": {"electron_barrier_eV": 0.2, "hole_barrier_eV": 0.2, "interface_dipole_eV": 0.2}, "definitions": {"electron_barrier_eV": "The substrate's conduction edge less the Fermi level.", "hole_barrier_eV": "The Fermi level less the substrate's valence edge.", "work_of_separation_J_per_m2": "The energy to part the interface into two relaxed slabs, with the film still strained.", "shortest_distance_across_A": "The shortest distance between an atom of the substrate and one of the film.", "interface_dipole_eV": "How far joining raises the film's levels against the substrate's, from where a common vacuum level puts them.", "standard_errors": "Rough allowances for tied endings, a field in a slab, charge in r²SCAN's bands or a semimetal's gap on the k-mesh. They aren't statistical, and leave out the method's own error."}, "search": ["the learned potential PET-MAD, with D3's dispersion, relaxed 32 placings of 2 pairs of endings, and has a work of separation of 1.12 J/m² for this one", "Ca₃V₂O₈ ends, before relaxing and in one cell of its face, in O₃, O at 0.8 Å, Ca₃V₂ at 1.3 Å, O at 1.8 Å", "LuMg ends, before relaxing and in one cell of its face, in Mg, Lu at 1.9 Å"], "other_endings": [], "bonding": "shortest distance across 2.02 Å (Mg–O, the film's atom first); contacts within 1.17 times their covalent radii and 0.7 Å of both atoms' shortest: Mg–O 9.0 per nm² at 2.02–2.13 Å", "structure": {"cell_A": [[5.483, 0.0, 0.0], [0.0, 20.187, 0.0], [0.0, 0.0, 48.0]], "symbols": "O O O O V Ca Ca Ca V O O O O O O O O V Ca Ca Ca V O O O O O O O O V Ca Ca Ca V O O O O O O O O V Ca Ca Ca V O O O O O O O O Ca V Ca Ca V O O O O O O O O Ca V Ca Ca V O O O O O O O O V Ca Ca Ca V O O O O O O O O V Ca Ca Ca V O O O O O O O O V Ca Ca Ca V O O O O O O O O V Ca Ca Ca V O O O O O O O O V Ca Ca Ca V O O O O O O O O Ca V Ca Ca V O O O O O O O O Ca V Ca Ca V O O O O O O O O V Ca Ca Ca V O O O O Lu Mg Lu Mg Lu Mg Lu Mg Lu Mg Lu Mg Lu Mg Lu Mg Lu Mg Lu Mg Lu Mg Lu Mg Lu Mg Lu Mg Lu Mg Lu Mg Lu Mg Lu Mg Lu Mg Lu Mg Lu Mg Lu Mg Lu Mg Lu Mg Lu Mg Lu Mg Lu Mg Lu Mg Lu Mg Lu Mg Lu Mg Lu Mg", "substrate_atoms": 182, "positions_from_the_learned_potential_A": [[1.94, 3.28, 6.56], [3.91, 0.78, 7.09], [1.14, 0.06, 6.98], [2.22, 5.93, 7.32], [2.64, 20.12, 7.76], [2.63, 8.29, 7.76], [0.17, 2.14, 7.71], [0.0, 6.09, 8.07], [2.56, 4.27, 7.72], [0.28, 8.32, 7.8], [1.58, 3.78, 9.08], [4.27, 4.08, 8.05], [2.36, 0.52, 9.36], [2.31, 9.33, 9.69], [3.87, 6.99, 9.53], [1.1, 6.5, 10.04], [5.17, 2.04, 10.13], [2.69, 6.46, 10.68], [5.46, 4.31, 10.84], [5.45, 8.61, 10.74], [2.72, 2.33, 10.75], [5.31, 0.45, 10.82], [3.06, 4.85, 11.18], [3.95, 0.3, 11.82], [1.2, 0.19, 11.81], [2.74, 7.48, 12.02], [0.0, 5.78, 12.48], [1.4, 2.97, 12.73], [4.08, 2.97, 12.73], [0.0, 8.46, 13.23], [0.0, 2.7, 13.68], [2.74, 0.71, 13.68], [2.74, 4.77, 13.73], [2.74, 8.83, 13.79], [5.48, 6.84, 13.79], [5.48, 1.08, 14.24], [4.08, 6.57, 14.74], [1.4, 6.57, 14.74], [0.0, 3.76, 14.99], [2.74, 2.06, 15.45], [1.4, 9.35, 15.7], [4.08, 9.35, 15.7], [2.74, 4.74, 16.2], [0.0, 9.08, 16.64], [2.74, 7.09, 16.65], [0.0, 1.05, 16.7], [0.0, 5.11, 16.76], [2.74, 3.12, 16.76], [5.48, 7.46, 17.21], [1.34, 2.85, 17.71], [4.14, 2.85, 17.71], [2.74, 0.04, 17.96], [2.74, 8.44, 18.41], [4.14, 5.63, 18.67], [1.34, 5.63, 18.67], [0.0, 1.03, 19.16], [5.48, 3.37, 19.61], [2.74, 5.36, 19.61], [0.0, 7.43, 19.67], [2.74, 1.4, 19.73], [2.74, 9.5, 19.73], [2.74, 3.74, 20.18], [1.34, 9.23, 20.68], [4.14, 9.23, 20.68], [2.74, 6.42, 20.93], [0.0, 4.72, 21.38], [1.59, 1.82, 21.88], [4.26, 1.97, 21.61], [5.3, 7.38, 22.31], [5.46, 9.79, 22.52], [0.07, 1.55, 22.62], [2.95, 3.77, 22.53], [2.77, 7.79, 22.59], [0.12, 5.74, 22.74], [5.44, 20.09, 23.11], [4.47, 5.18, 23.92], [1.71, 5.68, 23.4], [5.44, 2.39, 24.06], [3.04, 0.83, 24.49], [1.56, 8.3, 24.89], [4.22, 7.94, 25.08], [2.38, 3.61, 25.09], [0.26, 7.83, 25.91], [2.83, 6.07, 25.41], [5.15, 0.06, 25.4], [0.12, 3.88, 25.68], [2.69, 2.0, 25.67], [0.68, 6.14, 26.37], [1.32, 1.42, 26.57], [4.11, 2.14, 26.65], [0.08, 8.88, 27.32], [4.68, 13.38, 6.56], [1.17, 10.87, 7.09], [3.88, 10.16, 6.98], [4.96, 16.03, 7.32], [5.38, 10.03, 7.76], [5.37, 18.38, 7.76], [2.91, 12.24, 7.71], [2.74, 16.18, 8.07], [5.3, 14.37, 7.72], [3.02, 18.41, 7.8], [4.32, 13.87, 9.08], [1.53, 14.18, 8.05], [5.1, 10.61, 9.36], [5.05, 19.42, 9.69], [1.13, 17.08, 9.53], [3.84, 16.59, 10.04], [2.43, 12.14, 10.13], [5.44, 16.55, 10.68], [2.72, 14.4, 10.84], [2.71, 18.7, 10.74], [5.46, 12.42, 10.75], [2.57, 10.54, 10.82], [0.31, 14.95, 11.18], [1.2, 10.4, 11.82], [3.94, 10.28, 11.81], [0.0, 17.57, 12.02], [2.74, 15.87, 12.48], [4.14, 13.06, 12.73], [1.34, 13.06, 12.73], [2.74, 18.55, 13.23], [2.74, 12.79, 13.68], [5.48, 10.8, 13.68], [0.0, 14.86, 13.73], [0.0, 18.92, 13.79], [2.74, 16.93, 13.79], [2.74, 11.17, 14.24], [1.34, 16.66, 14.74], [4.14, 16.66, 14.74], [2.74, 13.85, 14.99], [0.0, 12.15, 15.45], [4.14, 19.44, 15.7], [1.34, 19.44, 15.7], [0.0, 14.84, 16.2], [2.74, 19.17, 16.64], [5.48, 17.18, 16.65], [2.74, 11.15, 16.7], [2.74, 15.21, 16.76], [5.48, 13.22, 16.76], [2.74, 17.55, 17.21], [4.08, 12.95, 17.71], [1.4, 12.95, 17.71], [0.0, 10.14, 17.96], [0.0, 18.53, 18.41], [1.4, 15.72, 18.67], [4.08, 15.72, 18.67], [2.74, 11.12, 19.16], [2.74, 13.46, 19.61], [0.0, 15.46, 19.61], [2.74, 17.52, 19.67], [0.0, 11.49, 19.73], [5.48, 19.59, 19.73], [5.48, 13.84, 20.18], [4.08, 19.33, 20.68], [1.4, 19.33, 20.68], [0.0, 16.52, 20.93], [2.74, 14.82, 21.38], [3.96, 12.08, 21.59], [1.14, 11.9, 21.88], [2.93, 17.47, 22.3], [2.74, 19.89, 22.52], [2.67, 11.64, 22.61], [5.28, 13.86, 22.53], [5.42, 17.88, 22.59], [2.62, 15.84, 22.73], [2.83, 9.99, 23.1], [1.05, 15.77, 23.41], [3.77, 15.28, 23.9], [2.79, 12.49, 24.05], [5.19, 10.94, 24.5], [3.99, 18.04, 25.08], [1.17, 18.37, 24.9], [0.36, 13.7, 25.09], [2.48, 17.92, 25.91], [5.4, 16.18, 25.41], [3.07, 10.16, 25.39], [2.64, 14.01, 25.62], [0.06, 12.1, 25.68], [2.06, 16.23, 26.37], [4.11, 12.25, 26.65], [1.42, 11.51, 26.58], [2.64, 18.97, 27.33], [4.1, 5.61, 41.44], [1.36, 5.61, 39.6], [4.1, 5.61, 37.77], [1.36, 5.61, 35.94], [4.1, 5.61, 34.07], [1.3, 5.59, 32.25], [3.98, 5.58, 30.35], [1.09, 5.68, 28.38], [4.1, 10.66, 41.44], [1.36, 10.66, 39.6], [4.1, 10.66, 37.77], [1.36, 10.66, 35.94], [4.1, 10.66, 34.07], [1.31, 10.66, 32.29], [4.01, 10.68, 30.52], [1.17, 10.42, 28.26], [1.36, 8.13, 41.44], [4.1, 8.13, 39.6], [1.36, 8.13, 37.77], [4.1, 8.13, 35.94], [1.36, 8.13, 34.07], [4.11, 8.11, 32.25], [1.36, 8.14, 30.46], [4.04, 8.21, 28.53], [4.1, 15.7, 41.44], [1.36, 15.7, 39.6], [4.1, 15.7, 37.77], [1.36, 15.7, 35.94], [4.1, 15.7, 34.07], [1.43, 15.69, 32.25], [4.24, 15.67, 30.36], [1.66, 15.75, 28.38], [1.36, 13.18, 41.44], [4.1, 13.18, 39.6], [1.36, 13.18, 37.77], [4.1, 13.18, 35.94], [1.36, 13.18, 34.07], [4.12, 13.2, 32.27], [1.39, 13.16, 30.35], [4.15, 13.18, 28.46], [4.1, 0.56, 41.44], [1.36, 0.56, 39.6], [4.1, 0.56, 37.77], [1.36, 0.56, 35.94], [4.1, 0.56, 34.07], [1.42, 0.58, 32.28], [4.2, 0.59, 30.51], [1.55, 0.34, 28.26], [1.36, 18.23, 41.44], [4.1, 18.23, 39.6], [1.36, 18.23, 37.77], [4.1, 18.23, 35.94], [1.36, 18.23, 34.07], [4.1, 18.2, 32.24], [1.37, 18.22, 30.45], [4.17, 18.29, 28.53], [1.36, 3.09, 41.44], [4.1, 3.09, 39.6], [1.36, 3.08, 37.77], [4.1, 3.08, 35.94], [1.36, 3.08, 34.07], [4.08, 3.11, 32.26], [1.32, 3.09, 30.32], [4.03, 3.08, 28.46]], "relaxed_positions_A": [[1.94, 3.28, 6.56], [3.91, 0.78, 7.09], [1.14, 0.06, 6.98], [2.22, 5.93, 7.32], [2.64, 20.12, 7.76], [2.63, 8.29, 7.76], [0.17, 2.14, 7.71], [0.0, 6.09, 8.07], [2.56, 4.27, 7.72], [0.28, 8.32, 7.8], [1.58, 3.78, 9.08], [4.27, 4.08, 8.05], [2.36, 0.52, 9.36], [2.31, 9.33, 9.69], [3.87, 6.99, 9.53], [1.1, 6.5, 10.04], [5.17, 2.04, 10.13], [2.69, 6.46, 10.68], [5.46, 4.31, 10.84], [5.45, 8.61, 10.74], [2.72, 2.33, 10.75], [5.31, 0.45, 10.82], [3.06, 4.85, 11.18], [3.95, 0.3, 11.82], [1.2, 0.19, 11.81], [2.74, 7.48, 12.02], [0.0, 5.78, 12.48], [1.4, 2.97, 12.73], [4.08, 2.97, 12.73], [0.0, 8.46, 13.23], [0.0, 2.7, 13.68], [2.74, 0.71, 13.68], [2.74, 4.77, 13.73], [2.74, 8.83, 13.79], [5.48, 6.84, 13.79], [5.48, 1.08, 14.24], [4.08, 6.57, 14.74], [1.4, 6.57, 14.74], [0.0, 3.76, 14.99], [2.74, 2.06, 15.45], [1.4, 9.35, 15.7], [4.08, 9.35, 15.7], [2.74, 4.74, 16.2], [0.0, 9.08, 16.64], [2.74, 7.09, 16.65], [0.0, 1.05, 16.7], [0.0, 5.11, 16.76], [2.74, 3.12, 16.76], [5.48, 7.46, 17.21], [1.34, 2.85, 17.71], [4.14, 2.85, 17.71], [2.74, 0.04, 17.96], [2.74, 8.44, 18.41], [4.14, 5.63, 18.67], [1.34, 5.63, 18.67], [0.0, 1.03, 19.16], [5.48, 3.37, 19.61], [2.74, 5.36, 19.61], [0.0, 7.43, 19.67], [2.74, 1.4, 19.73], [2.74, 9.5, 19.73], [2.74, 3.74, 20.18], [1.34, 9.23, 20.68], [4.14, 9.23, 20.68], [2.74, 6.42, 20.93], [0.0, 4.72, 21.38], [1.67, 1.8, 21.88], [4.35, 2.03, 21.45], [5.31, 7.35, 22.23], [5.62, 9.68, 22.61], [0.09, 1.57, 22.54], [3.07, 3.71, 22.59], [2.92, 7.75, 22.68], [0.18, 5.74, 22.73], [5.44, 20.11, 23.04], [4.53, 5.19, 23.92], [1.78, 5.7, 23.37], [5.37, 2.45, 23.96], [3.08, 0.83, 24.41], [1.42, 8.39, 24.67], [4.12, 7.92, 24.9], [2.38, 3.61, 25.01], [0.18, 7.86, 25.72], [2.84, 6.0, 25.4], [5.16, 0.07, 25.36], [0.13, 3.85, 25.67], [2.7, 2.0, 25.59], [0.66, 6.22, 26.3], [1.33, 1.4, 26.49], [4.1, 2.11, 26.59], [-0.04, 8.92, 27.1], [4.68, 13.38, 6.56], [1.17, 10.87, 7.09], [3.88, 10.16, 6.98], [4.96, 16.03, 7.32], [5.38, 10.03, 7.76], [5.37, 18.38, 7.76], [2.91, 12.24, 7.71], [2.74, 16.18, 8.07], [5.3, 14.37, 7.72], [3.02, 18.41, 7.8], [4.32, 13.87, 9.08], [1.53, 14.18, 8.05], [5.1, 10.61, 9.36], [5.05, 19.42, 9.69], [1.13, 17.08, 9.53], [3.84, 16.59, 10.04], [2.43, 12.14, 10.13], [5.44, 16.55, 10.68], [2.72, 14.4, 10.84], [2.71, 18.7, 10.74], [5.46, 12.42, 10.75], [2.57, 10.54, 10.82], [0.31, 14.95, 11.18], [1.2, 10.4, 11.82], [3.94, 10.28, 11.81], [0.0, 17.57, 12.02], [2.74, 15.87, 12.48], [4.14, 13.06, 12.73], [1.34, 13.06, 12.73], [2.74, 18.55, 13.23], [2.74, 12.79, 13.68], [5.48, 10.8, 13.68], [0.0, 14.86, 13.73], [0.0, 18.92, 13.79], [2.74, 16.93, 13.79], [2.74, 11.17, 14.24], [1.34, 16.66, 14.74], [4.14, 16.66, 14.74], [2.74, 13.85, 14.99], [0.0, 12.15, 15.45], [4.14, 19.44, 15.7], [1.34, 19.44, 15.7], [0.0, 14.84, 16.2], [2.74, 19.17, 16.64], [5.48, 17.18, 16.65], [2.74, 11.15, 16.7], [2.74, 15.21, 16.76], [5.48, 13.22, 16.76], [2.74, 17.55, 17.21], [4.08, 12.95, 17.71], [1.4, 12.95, 17.71], [0.0, 10.14, 17.96], [0.0, 18.53, 18.41], [1.4, 15.72, 18.67], [4.08, 15.72, 18.67], [2.74, 11.12, 19.16], [2.74, 13.46, 19.61], [0.0, 15.46, 19.61], [2.74, 17.52, 19.67], [0.0, 11.49, 19.73], [5.48, 19.59, 19.73], [5.48, 13.84, 20.18], [4.08, 19.33, 20.68], [1.4, 19.33, 20.68], [0.0, 16.52, 20.93], [2.74, 14.82, 21.38], [3.87, 12.13, 21.45], [1.07, 11.89, 21.88], [2.92, 17.45, 22.23], [2.6, 19.77, 22.61], [2.65, 11.66, 22.54], [5.15, 13.8, 22.59], [5.3, 17.85, 22.68], [2.56, 15.84, 22.73], [2.79, 10.01, 23.04], [0.96, 15.79, 23.37], [3.69, 15.29, 23.92], [2.85, 12.54, 23.96], [5.14, 10.93, 24.41], [4.1, 18.01, 24.9], [1.32, 18.48, 24.67], [0.36, 13.7, 25.01], [2.56, 17.95, 25.72], [5.39, 16.1, 25.4], [3.07, 10.17, 25.36], [2.61, 13.94, 25.66], [0.05, 12.09, 25.6], [2.08, 16.31, 26.3], [4.12, 12.21, 26.59], [1.41, 11.5, 26.49], [2.78, 19.01, 27.1], [4.11, 5.6, 41.48], [1.37, 5.6, 39.64], [4.11, 5.6, 37.81], [1.37, 5.6, 35.97], [4.11, 5.6, 34.11], [1.3, 5.59, 32.23], [3.97, 5.56, 30.28], [1.12, 5.73, 28.32], [4.11, 10.65, 41.48], [1.37, 10.65, 39.64], [4.11, 10.65, 37.81], [1.37, 10.65, 35.97], [4.11, 10.65, 34.11], [1.32, 10.66, 32.35], [4.03, 10.65, 30.57], [1.06, 10.39, 28.16], [1.37, 8.12, 41.48], [4.11, 8.12, 39.64], [1.37, 8.12, 37.81], [4.11, 8.12, 35.97], [1.37, 8.12, 34.11], [4.14, 8.07, 32.27], [1.43, 8.17, 30.48], [4.06, 8.24, 28.48], [4.11, 15.69, 41.48], [1.37, 15.7, 39.64], [4.11, 15.69, 37.81], [1.37, 15.69, 35.97], [4.11, 15.69, 34.11], [1.44, 15.68, 32.23], [4.26, 15.65, 30.28], [1.62, 15.82, 28.32], [1.37, 13.17, 41.48], [4.11, 13.17, 39.64], [1.37, 13.17, 37.81], [4.11, 13.17, 35.97], [1.37, 13.17, 34.11], [4.13, 13.21, 32.28], [1.4, 13.15, 30.35], [4.2, 13.07, 28.42], [4.11, 0.55, 41.48], [1.37, 0.55, 39.64], [4.11, 0.55, 37.81], [1.37, 0.55, 35.97], [4.11, 0.55, 34.11], [1.41, 0.57, 32.34], [4.19, 0.55, 30.57], [1.68, 0.3, 28.16], [1.37, 18.22, 41.48], [4.11, 18.22, 39.64], [1.37, 18.22, 37.81], [4.11, 18.22, 35.97], [1.37, 18.22, 34.11], [4.08, 18.16, 32.27], [1.31, 18.26, 30.48], [4.16, 18.34, 28.48], [1.37, 3.08, 41.48], [4.11, 3.08, 39.64], [1.37, 3.08, 37.81], [4.11, 3.08, 35.97], [1.37, 3.08, 34.11], [4.09, 3.11, 32.28], [1.33, 3.06, 30.34], [4.02, 2.97, 28.42]], "largest_force_eV_per_A": 0.032}, "notes_on_the_results": {"warnings": ["The Fermi level has reached r²SCAN's own conduction band, whose carriers hold it back, so the barriers are less sure. The edges are read just behind the relaxed atoms."]}, "run_times": ["structure search with the learned potential PET-MAD and D3 (246 atoms): 938 s on 16 vCPUs (AMD EPYC).", "r²SCAN+rVV10 potentials and edges of a bulk crystal in our DFT code (13 atoms): 6 s on 16 vCPUs (AMD EPYC).", "HSE06 band edges of a bulk crystal in our DFT code (13 atoms): 10 s on 16 vCPUs (AMD EPYC).", "r²SCAN+rVV10 relaxation of a slab in our DFT code, 3 runs (246 atoms): 7,959 to 14,330 s each on 60 vCPUs (Intel Xeon).", "r²SCAN+rVV10 single point of a slab in our DFT code (246 atoms): 7,070 s on 60 vCPUs (Intel Xeon).", "r²SCAN+rVV10 relaxation of a slab in our DFT code (182 atoms): 394 s on 16 vCPUs (AMD EPYC).", "r²SCAN+rVV10 single point of a slab in our DFT code (182 atoms): 192 s on 16 vCPUs (AMD EPYC).", "r²SCAN+rVV10 relaxation of a slab in our DFT code (64 atoms): 261 s on 16 vCPUs (AMD EPYC).", "r²SCAN+rVV10 single point of a slab in our DFT code (64 atoms): 146 s on 16 vCPUs (Intel Xeon).", "a step, with no result as it stopped with an error, 6 runs: 3 to 13 s each on 16 vCPUs (AMD EPYC, Intel Xeon)."]}